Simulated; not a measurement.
{"material": "P6₃mc ZnO(10-10) on Pnma YScO₃(110)", "family": "junctions of semiconductors and insulators", "design": {"substrate": "YScO3", "film": "ZnO", "fit": 1}, "method": "One abrupt interface between two stoichiometric slabs in vacuum, at 0 K, with the film strained to the substrate. Indices are on the axes of each space group's standard setting. Each crystal was relaxed beforehand in r²SCAN+rVV10 in VASP. The learned potential PET-MAD ranked its faces and endings, and with D3 chose the arrangement, and but for magnetic metals and some other magnets set the film's thinning and inner displacements and each slab's far face, which DFT holds as they are. r²SCAN+rVV10 in our DFT code (PAW, 480 eV, dipole correction) relaxed up to 6 Å on each side of the interface, and the same atoms of each slab alone, for up to three pairs of endings. The values are those of the pair with the highest work of separation less the cost of its two cuts, which is the potential's less what the bare slabs gain in DFT. Band edges are those of the unstrained bulk crystals in HSE06, plus any spin–orbit shift from r²SCAN in VASP, lined up by the atoms' potentials in each slab's middle, and followed to the interface along any field there.", "check_against_measurements": {"summary": "The valence offsets were compared with published measurements on 103 pairs, whatever face was measured, and the conduction offsets on 40, many of them derived from measured gaps. They were 0.91 and 0.93 eV off (root mean square). Half of the valence offsets were within 0.38 eV, but 19 missed by over 1 eV, and the worst by 3.9 eV. Sorted afterwards, those with a face that is said to be made neutral by a partly filled plane, or with a warning of a field, did no better than predicting no change, and those with a gap of over 6 eV were about 1.2 eV off. The work and the dipole are unchecked. About a fifth of the library was added after this comparison: most of its magnets, ordered alloys and semimetals, every crystal of over 24 atoms, and those with Pr, Nd or a noble gas.", "properties": {"valence offset": {"bar": "missed, with a mean error in a change of 0.92 eV, against a bar of 0.35 and 1.76 for predicting no change", "least_change_taken_as_resolved": "0.95 eV"}, "conduction offset": {"bar": "missed, with a mean error in a change of 0.70 eV, against a bar of 0.35 and 1.42 for predicting no change", "least_change_taken_as_resolved": "0.95 eV"}}}, "warnings": ["Nothing tests how far the two crystals would react in time, or whether this interface could be grown. Other faces, endings or oxygen contents can give very different values."], "caution": "Some of these results are doubtful; see the notes after them.", "substrate": {"formula": "YScO3", "space_group": "Pnma", "lattice_lengths_A": [5.715, 7.888, 5.417], "face": "(110)", "cells_in_the_ending": 1, "outer_planes_before_relaxing": "O₂, YO at 0.7 Å, Sc₂ at 1.4 Å, YO at 2.1 Å (the cut goes through a plane of YO₃, and leaves it partly filled, with O₂)", "on_the_relaxed_bare_face": "each element's outermost atom lies at a depth of 0.0 Å for O, 0.5 Å for Y and 1.2 Å for Sc", "hse06_gap_eV": 6.3, "r2scan_rvv10_gap_without_spin_orbit_coupling_eV": 5.03, "spin_orbit_coupling_included": true, "bare_ionisation_energy_eV": 7.58, "bare_electron_affinity_eV": 1.27}, "film": {"formula": "ZnO", "space_group": "P6_3mc", "lattice_lengths_A": [3.232, 3.232, 5.202], "face": "(10-10)", "cells_in_the_ending": 1, "outer_planes_before_relaxing": "ZnO, ZnO at 0.9 Å, ZnO at 2.8 Å", "on_the_relaxed_bare_face": "each element's outermost atom lies at a depth of 0.0 Å for O and 0.3 Å for Zn", "note": "The lattice lengths are the unstrained crystal's, and the bare levels the strained film's.", "hse06_gap_eV": 2.52, "r2scan_rvv10_gap_without_spin_orbit_coupling_eV": 1.19, "spin_orbit_coupling_included": true, "bare_ionisation_energy_eV": 7.03, "bare_electron_affinity_eV": 4.5}, "fit": "3 cells of ZnO(10-10) on 1 of YScO₃(110), with [0001] along [001], in 52.8 Å² and 176 atoms; the film is strained by +4.1% and +0.5% in the plane and −2.3% along its normal", "values": {"valence_offset_eV": 1.26, "conduction_offset_eV": -2.52, "work_of_separation_J_per_m2": 1.53, "shortest_distance_across_A": 1.97, "interface_dipole_eV": 0.71, "alignment": "straddling (type I), with the lower conduction edge in ZnO and the higher valence edge in ZnO"}, "standard_errors": {"work_of_separation_J_per_m2": 0.09, "valence_offset_eV": 0.75, "conduction_offset_eV": 0.75, "interface_dipole_eV": 0.11, "shortest_distance_across_A": 0.03}, "definitions": {"valence_offset_eV": "The film's valence edge less the substrate's.", "conduction_offset_eV": "The film's conduction edge less the substrate's.", "work_of_separation_J_per_m2": "The energy to part the interface into two relaxed slabs, with the film still strained.", "shortest_distance_across_A": "The shortest distance between an atom of the substrate and one of the film.", "interface_dipole_eV": "How far joining raises the film's levels against the substrate's, from where a common vacuum level puts them.", "standard_errors": "Rough allowances for tied endings, a field in a slab, charge in r²SCAN's bands or a semimetal's gap on the k-mesh. They aren't statistical, and leave out the method's own error."}, "search": ["the learned potential PET-MAD, with D3's dispersion, relaxed 32 placings of 2 pairs of endings, and has a work of separation of 1.60 J/m² for this one", "YScO₃ ends, before relaxing and in one cell of its face, in O₂, YO at 0.7 Å, Sc₂ at 1.4 Å, YO at 2.1 Å (the cut goes through a plane of YO₃, and leaves it partly filled, with O₂)", "ZnO ends, before relaxing and in one cell of its face, in ZnO, ZnO at 0.9 Å, ZnO at 2.8 Å"], "other_endings": ["in the same DFT with YScO₃ ending in Y, O₂ at 0.5 Å, O at 0.9 Å, Sc₂ at 1.5 Å (the cut goes through a plane of YO₃, and leaves it partly filled, with O₂), which ranks 0.08 J/m² behind: valence offset −0.24 eV, conduction offset −4.03 eV, dipole +0.92 eV and work of separation 1.35 J/m², with a bare ionisation energy of 5.86 eV for YScO₃ and Zn–O nearest across (its joined cell's furthest atom, of O, moved 0.77 Å)", "another pair of endings ties with the first, in this ranking or in the potential's alone, so its values could have come first"], "bonding": "shortest distance across 1.97 Å (Zn–O, the film's atom first); contacts within 1.17 times their covalent radii and 0.7 Å of both atoms' shortest: Zn–O 5.7 per nm² at 1.97–2.15 Å, O–Sc 1.9 per nm² at 2.10 Å, O–Y 1.9 per nm² at 2.15 Å", "structure": {"cell_A": [[5.417, 0.0, 0.0], [0.0, 9.741, 0.0], [0.0, 0.0, 53.76]], "symbols": "O O Y O Sc Sc O Y O O O O Y O Sc Sc O Y O O O O Y O Sc Sc O Y O O O O Y O Sc Sc O Y O O O O Y O Sc Sc O Y O O O O Y O Sc Sc O Y O O O O Y O Sc Sc O Y O O O O Y O Sc Sc O Y O O Zn O Zn O Zn O Zn O Zn O Zn O Zn O Zn O Zn O Zn O Zn O Zn O Zn O Zn O Zn O Zn O Zn O Zn O Zn O Zn O Zn O Zn O Zn O Zn O Zn O Zn O Zn O Zn O Zn O Zn O Zn O Zn O Zn O Zn O Zn O Zn O Zn O Zn O Zn O Zn O Zn O Zn O Zn O Zn O Zn O Zn O Zn O Zn O", "substrate_atoms": 80, "positions_from_the_learned_potential_A": [[0.7, 5.64, 6.96], [3.44, 7.28, 7.5], [2.66, 5.24, 7.53], [3.9, 3.23, 7.67], [2.57, 2.07, 8.49], [5.25, 6.8, 8.21], [1.34, 0.5, 8.71], [2.68, 8.5, 9.19], [1.79, 3.79, 9.18], [4.27, 5.47, 9.45], [1.55, 6.61, 9.55], [4.78, 8.32, 9.71], [5.09, 3.46, 9.61], [3.81, 1.44, 9.92], [0.12, 0.33, 10.47], [2.6, 5.18, 10.65], [1.7, 8.98, 11.21], [0.08, 7.03, 11.44], [0.75, 2.13, 11.36], [3.72, 3.71, 11.65], [1.01, 5.01, 11.88], [3.38, 6.6, 11.99], [2.85, 1.66, 12.02], [4.4, 9.49, 12.27], [2.71, 8.38, 12.88], [0.0, 3.51, 12.88], [1.03, 7.31, 13.46], [2.61, 5.32, 13.74], [2.01, 0.43, 13.77], [4.39, 2.05, 13.99], [1.68, 3.3, 14.09], [4.71, 4.92, 14.3], [5.31, 0.02, 14.33], [3.73, 7.78, 14.62], [0.0, 6.71, 15.2], [2.71, 1.84, 15.2], [1.68, 5.63, 15.78], [0.1, 3.65, 16.06], [0.7, 8.49, 16.09], [3.73, 0.37, 16.31], [1.03, 1.62, 16.4], [3.41, 3.24, 16.62], [2.81, 8.09, 16.65], [4.39, 6.11, 16.93], [2.71, 5.03, 17.51], [0.0, 0.16, 17.51], [1.03, 3.95, 18.09], [2.61, 1.97, 18.37], [2.01, 6.82, 18.4], [4.39, 8.44, 18.62], [1.68, 9.68, 18.71], [4.71, 1.56, 18.93], [5.31, 6.41, 18.96], [3.73, 4.43, 19.24], [0.0, 3.35, 19.82], [2.71, 8.22, 19.82], [1.69, 2.27, 20.42], [0.12, 0.37, 20.75], [0.68, 5.16, 20.7], [3.72, 6.73, 20.86], [1.01, 8.06, 21.07], [3.42, 9.62, 21.31], [2.78, 4.7, 21.21], [4.44, 2.74, 21.53], [2.8, 1.67, 22.23], [5.34, 6.57, 22.07], [1.06, 0.65, 22.9], [2.43, 8.37, 23.07], [2.06, 3.44, 22.93], [4.4, 5.06, 23.23], [1.63, 6.3, 23.22], [4.57, 7.97, 23.6], [5.41, 3.06, 23.58], [3.96, 1.35, 23.93], [5.21, 9.64, 24.54], [2.61, 4.93, 24.31], [1.48, 8.55, 25.03], [5.37, 6.41, 25.13], [0.96, 4.35, 25.21], [3.31, 6.11, 25.69], [4.13, 3.0, 46.51], [2.31, 2.99, 46.8], [1.61, 4.62, 46.08], [5.03, 4.62, 45.98], [4.3, 4.62, 44.07], [2.33, 4.62, 44.13], [1.63, 2.99, 43.27], [5.04, 2.99, 43.26], [4.32, 2.99, 41.41], [2.32, 2.99, 41.4], [1.61, 4.61, 40.52], [5.03, 4.62, 40.53], [4.32, 4.61, 38.68], [2.32, 4.61, 38.67], [1.61, 2.99, 37.78], [5.03, 2.99, 37.79], [4.32, 2.99, 35.94], [2.32, 2.99, 35.93], [1.61, 4.61, 35.05], [5.03, 4.62, 35.06], [4.32, 4.61, 33.21], [2.32, 4.61, 33.2], [1.61, 2.99, 32.31], [5.03, 2.99, 32.32], [4.31, 2.95, 30.46], [2.32, 2.92, 30.47], [1.57, 1.37, 29.48], [4.98, 1.35, 29.47], [4.45, 4.57, 27.74], [2.46, 4.46, 27.9], [1.4, 3.13, 26.91], [4.9, 2.94, 26.78], [4.13, 6.24, 46.51], [2.31, 6.24, 46.8], [1.61, 7.86, 46.08], [5.03, 7.87, 45.98], [4.3, 7.86, 44.07], [2.33, 7.86, 44.13], [1.63, 6.24, 43.27], [5.04, 6.24, 43.26], [4.32, 6.24, 41.41], [2.32, 6.24, 41.4], [1.61, 7.86, 40.52], [5.03, 7.86, 40.53], [4.32, 7.86, 38.68], [2.32, 7.86, 38.67], [1.61, 6.24, 37.78], [5.03, 6.24, 37.79], [4.32, 6.24, 35.94], [2.32, 6.24, 35.93], [1.61, 7.86, 35.05], [5.03, 7.86, 35.06], [4.32, 7.86, 33.21], [2.32, 7.86, 33.2], [1.61, 6.24, 32.31], [5.03, 6.24, 32.32], [4.36, 6.24, 30.46], [2.36, 6.24, 30.48], [1.63, 4.58, 29.68], [5.06, 4.59, 29.64], [4.5, 7.96, 27.81], [2.53, 8.01, 27.91], [2.09, 6.24, 27.24], [0.1, 6.32, 27.28], [4.13, 9.49, 46.51], [2.31, 9.49, 46.8], [1.61, 1.37, 46.08], [5.03, 1.37, 45.98], [4.3, 1.37, 44.07], [2.33, 1.37, 44.13], [1.63, 9.49, 43.27], [5.04, 9.49, 43.26], [4.32, 9.48, 41.41], [2.32, 9.49, 41.4], [1.61, 1.37, 40.52], [5.03, 1.37, 40.53], [4.32, 1.37, 38.68], [2.32, 1.37, 38.67], [1.61, 9.48, 37.78], [5.03, 9.49, 37.79], [4.32, 9.48, 35.94], [2.32, 9.49, 35.93], [1.61, 1.37, 35.05], [5.03, 1.37, 35.06], [4.32, 1.37, 33.21], [2.32, 1.37, 33.2], [1.61, 9.48, 32.31], [5.03, 9.49, 32.32], [4.31, 9.54, 30.48], [2.32, 9.56, 30.47], [1.65, 7.9, 29.69], [5.09, 7.92, 29.68], [4.2, 1.36, 27.59], [2.19, 1.37, 27.54], [1.67, 9.38, 26.81], [4.96, 9.5, 26.62]], "relaxed_positions_A": [[0.7, 5.64, 6.96], [3.44, 7.28, 7.5], [2.66, 5.24, 7.53], [3.9, 3.23, 7.67], [2.57, 2.07, 8.49], [5.25, 6.8, 8.21], [1.34, 0.5, 8.71], [2.68, 8.5, 9.19], [1.79, 3.79, 9.18], [4.27, 5.47, 9.45], [1.55, 6.61, 9.55], [4.78, 8.32, 9.71], [5.09, 3.46, 9.61], [3.81, 1.44, 9.92], [0.12, 0.33, 10.47], [2.6, 5.18, 10.65], [1.7, 8.98, 11.21], [0.08, 7.03, 11.44], [0.75, 2.13, 11.36], [3.72, 3.71, 11.65], [1.01, 5.01, 11.88], [3.38, 6.6, 11.99], [2.85, 1.66, 12.02], [4.4, 9.49, 12.27], [2.71, 8.38, 12.88], [0.0, 3.51, 12.88], [1.03, 7.31, 13.46], [2.61, 5.32, 13.74], [2.01, 0.43, 13.77], [4.39, 2.05, 13.99], [1.68, 3.3, 14.09], [4.71, 4.92, 14.3], [5.31, 0.02, 14.33], [3.73, 7.78, 14.62], [0.0, 6.71, 15.2], [2.71, 1.84, 15.2], [1.68, 5.63, 15.78], [0.1, 3.65, 16.06], [0.7, 8.49, 16.09], [3.73, 0.37, 16.31], [1.03, 1.62, 16.4], [3.41, 3.24, 16.62], [2.81, 8.09, 16.65], [4.39, 6.11, 16.93], [2.71, 5.03, 17.51], [0.0, 0.16, 17.51], [1.03, 3.95, 18.09], [2.61, 1.97, 18.37], [2.01, 6.82, 18.4], [4.39, 8.44, 18.62], [1.68, 9.68, 18.71], [4.71, 1.56, 18.93], [5.31, 6.41, 18.96], [3.73, 4.43, 19.24], [0.0, 3.35, 19.82], [2.71, 8.22, 19.82], [1.7, 2.28, 20.42], [0.12, 0.37, 20.75], [0.67, 5.16, 20.7], [3.72, 6.73, 20.87], [1.0, 8.06, 21.07], [3.42, 9.61, 21.3], [2.78, 4.7, 21.21], [4.45, 2.72, 21.53], [2.8, 1.66, 22.23], [5.34, 6.57, 22.07], [1.07, 0.64, 22.91], [2.43, 8.36, 23.06], [2.07, 3.43, 22.93], [4.39, 5.06, 23.22], [1.63, 6.3, 23.22], [4.57, 7.97, 23.59], [5.41, 3.05, 23.57], [3.97, 1.34, 23.92], [5.22, 9.63, 24.54], [2.6, 4.92, 24.31], [1.48, 8.53, 25.03], [5.37, 6.41, 25.13], [0.95, 4.34, 25.2], [3.3, 6.1, 25.69], [4.13, 3.0, 46.52], [2.31, 3.0, 46.8], [1.61, 4.62, 46.08], [5.03, 4.63, 45.99], [4.3, 4.62, 44.08], [2.33, 4.62, 44.14], [1.63, 3.0, 43.28], [5.04, 3.0, 43.26], [4.32, 3.0, 41.42], [2.32, 3.0, 41.41], [1.61, 4.62, 40.53], [5.03, 4.62, 40.53], [4.32, 4.62, 38.69], [2.32, 4.62, 38.68], [1.61, 3.0, 37.79], [5.03, 3.0, 37.8], [4.32, 3.0, 35.95], [2.32, 3.0, 35.94], [1.61, 4.62, 35.06], [5.03, 4.62, 35.06], [4.32, 4.62, 33.22], [2.32, 4.62, 33.21], [1.61, 3.0, 32.32], [5.03, 3.0, 32.33], [4.31, 2.95, 30.46], [2.32, 2.92, 30.48], [1.57, 1.37, 29.48], [4.99, 1.35, 29.48], [4.46, 4.58, 27.75], [2.46, 4.46, 27.91], [1.39, 3.13, 26.92], [4.9, 2.94, 26.81], [4.13, 6.25, 46.52], [2.31, 6.25, 46.8], [1.61, 7.87, 46.08], [5.03, 7.87, 45.99], [4.3, 7.87, 44.08], [2.33, 7.87, 44.14], [1.63, 6.24, 43.28], [5.04, 6.25, 43.26], [4.32, 6.24, 41.42], [2.32, 6.24, 41.41], [1.61, 7.87, 40.53], [5.03, 7.87, 40.53], [4.32, 7.87, 38.69], [2.32, 7.87, 38.68], [1.61, 6.24, 37.79], [5.03, 6.25, 37.8], [4.32, 6.24, 35.95], [2.32, 6.24, 35.94], [1.61, 7.87, 35.06], [5.03, 7.87, 35.06], [4.32, 7.87, 33.22], [2.32, 7.87, 33.21], [1.61, 6.24, 32.32], [5.03, 6.25, 32.33], [4.36, 6.24, 30.47], [2.36, 6.24, 30.49], [1.63, 4.58, 29.69], [5.06, 4.59, 29.65], [4.51, 7.97, 27.82], [2.53, 8.02, 27.92], [2.09, 6.25, 27.25], [0.1, 6.32, 27.28], [4.13, 9.5, 46.52], [2.31, 9.49, 46.8], [1.61, 1.38, 46.08], [5.03, 1.38, 45.99], [4.3, 1.38, 44.08], [2.33, 1.38, 44.14], [1.63, 9.49, 43.28], [5.04, 9.5, 43.26], [4.32, 9.49, 41.42], [2.32, 9.49, 41.41], [1.61, 1.37, 40.53], [5.03, 1.38, 40.53], [4.32, 1.37, 38.69], [2.32, 1.37, 38.68], [1.61, 9.49, 37.79], [5.03, 9.49, 37.8], [4.32, 9.49, 35.95], [2.32, 9.49, 35.94], [1.61, 1.37, 35.06], [5.03, 1.38, 35.06], [4.32, 1.37, 33.22], [2.32, 1.37, 33.21], [1.61, 9.49, 32.32], [5.03, 9.49, 32.33], [4.31, 9.54, 30.5], [2.32, 9.57, 30.48], [1.65, 7.91, 29.69], [5.09, 7.92, 29.69], [4.21, 1.36, 27.61], [2.19, 1.37, 27.54], [1.67, 9.38, 26.8], [4.97, 9.5, 26.63]], "largest_force_eV_per_A": 0.017}, "notes_on_the_results": {"warnings": ["YScO₃'s bare levels, and so the dipole, are those of its partly filled plane, and may be far from a real surface's. So may the line-up, where the crystals hardly bond."]}, "run_times": ["structure search with the learned potential PET-MAD and D3 (176 atoms): 514 s on 16 vCPUs (AMD EPYC).", "r²SCAN+rVV10 potentials and edges of a bulk crystal in our DFT code, 2 runs (4 to 20 atoms): 4 to 13 s each on 16 vCPUs (AMD EPYC).", "HSE06 band edges of a bulk crystal in our DFT code (20 atoms): 14 s on 60 vCPUs (AMD EPYC).", "HSE06 band edges of a bulk crystal in our DFT code (4 atoms): 13 s on 16 vCPUs (Intel Xeon).", "r²SCAN+rVV10 relaxation of a slab in our DFT code, 5 runs (80 to 176 atoms): 53 to 543 s each on 16 vCPUs (AMD EPYC).", "r²SCAN+rVV10 single point of a slab in our DFT code, 5 runs (80 to 176 atoms): 24 to 147 s each on 16 vCPUs (AMD EPYC, Intel Xeon)."]}